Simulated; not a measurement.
{"material": "I-42d AgAlTe₂(101) on P-3m1 HfS₂(0001)", "family": "junctions of semiconductors and insulators", "design": {"substrate": "HfS2", "film": "AgAlTe2", "fit": 1}, "method": "One abrupt interface between two stoichiometric slabs in vacuum, at 0 K, with the film strained to the substrate. Each crystal was relaxed beforehand in r²SCAN+rVV10 in VASP. The learned potential PET-MAD ranked its faces and endings, and with D3 chose the arrangement, and but for a ferromagnet set the film's thinning and inner displacements and each slab's far face, which DFT holds as they are. r²SCAN+rVV10 in our DFT code (PAW, 480 eV, dipole correction) relaxed up to 6 Å on each side of the interface, and the same atoms of each slab alone, for up to three pairs of endings. The values are those of the pair with the highest work of separation less what its two cuts cost in the potential. Band edges are those of the unstrained bulk crystals in HSE06, plus any spin–orbit shift from r²SCAN in VASP, lined up by the atoms' potentials in each slab's middle, and followed to the interface along any field there.", "check_against_measurements": {"summary": "The valence offsets were compared with published measurements on 103 pairs, whatever face was measured, and the conduction offsets on 40, many of them derived from measured gaps. They were 0.91 and 0.93 eV off (root mean square). Half of the valence offsets were within 0.38 eV, but 19 missed by over 1 eV, and the worst by 3.9 eV. Sorted afterwards, those with a face that is said to be made neutral by a partly filled plane, or with a warning of a field, did no better than predicting no change, and those with a gap of over 6 eV were about 1.2 eV off. The work and the dipole are unchecked. About a fifth of the library was added after this comparison: most of its magnets, ordered alloys and semimetals, every crystal of over 24 atoms, and those with Pr, Nd or a noble gas.", "properties": {"valence offset": {"bar": "missed, with a mean error in a change of 0.92 eV, against a bar of 0.35 and 1.76 for predicting no change", "least_change_taken_as_resolved": "0.95 eV"}, "conduction offset": {"bar": "missed, with a mean error in a change of 0.70 eV, against a bar of 0.35 and 1.42 for predicting no change", "least_change_taken_as_resolved": "0.95 eV"}}}, "known_limit": "Where a line on other endings gives only their values, their warnings weren't printed. Such an ending may have a field, charge in its bands, next to no gap or rearranged atoms, as about half of those in a test of junctions did. Our DFT code often warns that a k-mesh, which is shifted off Γ, lacks the crystal's symmetry. For 107 bulk crystals with that warning, the HSE06 gaps were within 0.1 eV of VASP's. Its effect on the slabs is untested.", "warnings": ["Nothing tests whether the two crystals would react, or whether this interface could be grown. Other faces, endings or oxygen contents can give very different values."], "substrate": {"formula": "HfS2", "space_group": "P-3m1", "lattice_lengths_A": [3.63, 3.63, 5.885], "face": "(0001)", "cells_in_the_ending": 1, "outer_planes_before_relaxing": "S, Hf at 1.4 Å, S at 2.9 Å", "hse06_gap_eV": 1.85, "spin_orbit_coupling_included": true, "bare_ionisation_energy_eV": 6.81, "bare_electron_affinity_eV": 4.96}, "film": {"formula": "AgAlTe2", "space_group": "I-42d", "lattice_lengths_A": [6.338, 6.338, 12.03], "face": "(101)", "cells_in_the_ending": 1, "outer_planes_before_relaxing": "Te, Al at 0.6 Å, Te at 1.3 Å, Al at 2.0 Å", "hse06_gap_eV": 1.96, "spin_orbit_coupling_included": true, "bare_ionisation_energy_eV": 5.5, "bare_electron_affinity_eV": 3.54}, "fit": "3 cells of AgAlTe₂(101) on 11 of HfS₂(0001), with [010] along [1-100], in 125.5 Å² and 228 atoms; the film is strained by −0.8% and −2.1% in the plane and +1.5% along its normal", "values": {"valence_offset_eV": 1.18, "conduction_offset_eV": 1.3, "work_of_separation_J_per_m2": 0.19, "shortest_distance_across_A": 3.5, "interface_dipole_eV": -0.12, "alignment": "staggered (type II), with the lower conduction edge in HfS₂ and the higher valence edge in AgAlTe₂"}, "standard_errors": {"work_of_separation_J_per_m2": 0.01, "valence_offset_eV": 0.11, "conduction_offset_eV": 0.11, "interface_dipole_eV": 0.06, "shortest_distance_across_A": 0.38}, "definitions": {"valence_offset_eV": "The film's valence edge less the substrate's.", "conduction_offset_eV": "The film's conduction edge less the substrate's.", "work_of_separation_J_per_m2": "The energy to part the interface into two relaxed slabs, with the film still strained.", "shortest_distance_across_A": "The shortest distance between an atom of the substrate and one of the film.", "interface_dipole_eV": "How far joining raises the film's levels against the substrate's, from where a common vacuum level puts them.", "standard_errors": "Rough allowances for tied endings, a field in a slab or charge in r²SCAN's bands. They aren't statistical, and leave out the method's own error."}, "search": ["the learned potential PET-MAD, with D3's dispersion, relaxed 32 placings of 2 pairs of endings, and has a work of separation of 0.21 J/m² for this one", "HfS₂ ends, before relaxing and in one cell of its face, in S, Hf at 1.4 Å, S at 2.9 Å", "AgAlTe₂ ends, before relaxing and in one cell of its face, in Te, Al at 0.6 Å, Te at 1.3 Å, Al at 2.0 Å"], "other_endings": ["in the same DFT with AgAlTe₂ ending in Ag, Te at 0.7 Å, Ag at 1.4 Å, Te at 2.2 Å, which ranks 0.01 J/m² behind: valence offset +1.40 eV, conduction offset +1.52 eV, dipole +0.00 eV and work of separation 0.17 J/m²", "another pair of endings ties with the first, in this ranking or in the potential's alone, so its values could have come first"], "bonding": "shortest distance across 3.50 Å (Te–S, the film's atom first); contacts within 1.17 times their covalent radii and 0.7 Å of both atoms' shortest: none", "structure": {"cell_A": [[0.0, 6.287, 0.0], [-19.964, -3.144, 0.0], [0.0, 0.0, 60.48]], "symbols": "S Hf S S Hf S S Hf S S Hf S S Hf S S Hf S S Hf S S Hf S S Hf S S Hf S S Hf S S Hf S S Hf S S Hf S S Hf S S Hf S S Hf S S Hf S S Hf S S Hf S S Hf S S Hf S S Hf S S Hf S S Hf S S Hf S S Hf S S Hf S S Hf S S Hf S S Hf S S Hf S S Hf S S Hf S S Hf S S Hf S S Hf S S Hf S S Hf S S Hf S S Hf S S Hf S S Hf S S Hf S Ag Te Ag Te Al Te Al Te Ag Te Ag Te Al Te Al Te Ag Te Ag Te Al Te Al Te Ag Te Ag Te Al Te Al Te Ag Te Ag Te Al Te Al Te Ag Te Ag Te Al Te Al Te Ag Te Ag Te Al Te Al Te Ag Te Ag Te Al Te Al Te Ag Te Ag Te Al Te Al Te Ag Te Ag Te Al Te Al Te Ag Te Ag Te Al Te Al Te Ag Te Ag Te Al Te Al Te", "substrate_atoms": 132, "positions_from_the_learned_potential_A": [[-16.34, 1.04, 7.74], [-18.15, -0.01, 9.17], [-18.15, 2.09, 10.61], [-16.33, 1.05, 13.62], [-18.15, -0.0, 15.06], [-18.15, 2.1, 16.49], [-16.33, 1.05, 19.5], [-18.15, -0.0, 20.94], [-18.15, 2.1, 22.38], [-16.34, 1.07, 25.37], [-18.14, 0.02, 26.82], [-18.14, 2.12, 28.26], [-12.71, 1.04, 7.74], [-14.52, -0.01, 9.17], [-14.52, 2.09, 10.61], [-12.7, 1.05, 13.62], [-14.52, -0.0, 15.06], [-14.52, 2.1, 16.49], [-12.7, 1.05, 19.5], [-14.52, -0.0, 20.94], [-14.52, 2.1, 22.38], [-12.69, 1.06, 25.36], [-14.51, 0.02, 26.77], [-14.51, 2.12, 28.21], [-14.52, -2.1, 7.74], [-16.34, 3.13, 9.17], [-16.34, -1.06, 10.61], [-14.52, -2.1, 13.62], [-16.33, 3.14, 15.06], [-16.33, -1.05, 16.49], [-14.52, -2.1, 19.5], [-16.33, 3.14, 20.94], [-16.33, -1.05, 22.38], [-14.52, -2.08, 25.36], [-16.33, 3.16, 26.8], [-16.32, -1.02, 28.25], [-9.08, 1.04, 7.74], [-10.89, -0.01, 9.17], [-10.89, 2.09, 10.61], [-9.07, 1.05, 13.62], [-10.89, -0.0, 15.06], [-10.89, 2.1, 16.49], [-9.07, 1.05, 19.5], [-10.89, -0.0, 20.94], [-10.89, 2.1, 22.38], [-9.07, 1.05, 25.37], [-10.89, 0.01, 26.8], [-10.89, 2.11, 28.25], [-10.89, 4.18, 7.74], [-12.71, 3.13, 9.17], [-12.71, -1.06, 10.61], [-10.89, 4.19, 13.62], [-12.7, 3.14, 15.06], [-12.7, -1.05, 16.49], [-10.89, 4.19, 19.5], [-12.7, 3.14, 20.94], [-12.7, -1.05, 22.38], [-10.88, 4.21, 25.36], [-12.7, 3.16, 26.79], [-12.71, -1.03, 28.23], [-5.45, 1.04, 7.74], [-7.27, -0.01, 9.17], [-7.26, 2.09, 10.61], [-5.44, 1.05, 13.62], [-7.26, -0.0, 15.06], [-7.26, 2.1, 16.49], [-5.44, 1.05, 19.5], [-7.26, -0.0, 20.94], [-7.26, 2.1, 22.38], [-5.43, 1.05, 25.38], [-7.26, -0.01, 26.8], [-7.26, 2.09, 28.23], [-7.26, 4.18, 7.74], [-9.08, 3.13, 9.17], [-9.08, -1.06, 10.61], [-7.26, 4.19, 13.62], [-9.07, 3.14, 15.06], [-9.07, -1.05, 16.49], [-7.26, 4.19, 19.5], [-9.07, 3.14, 20.94], [-9.07, -1.05, 22.38], [-7.25, 4.19, 25.37], [-9.08, 3.14, 26.79], [-9.08, -1.04, 28.23], [-1.82, 1.04, 7.74], [-3.64, -0.01, 9.17], [-3.63, 2.09, 10.61], [-1.81, 1.05, 13.62], [-3.63, -0.0, 15.06], [-3.63, 2.1, 16.49], [-1.81, 1.05, 19.5], [-3.63, -0.0, 20.94], [-3.63, 2.1, 22.38], [-1.82, 1.05, 25.39], [-3.63, 0.0, 26.82], [-3.63, 2.1, 28.27], [-3.63, 4.18, 7.74], [-5.45, 3.13, 9.17], [-5.45, 5.23, 10.61], [-3.63, 4.19, 13.62], [-5.44, 3.14, 15.06], [-5.44, 5.24, 16.49], [-3.63, 4.19, 19.5], [-5.44, 3.14, 20.94], [-5.44, 5.24, 22.38], [-3.63, 4.19, 25.39], [-5.44, 3.14, 26.82], [-5.45, 5.24, 28.27], [-18.15, -2.1, 7.74], [-0.01, 6.27, 9.17], [-0.0, 2.09, 10.61], [-18.15, -2.1, 13.62], [0.0, 0.0, 15.06], [-19.96, -1.05, 16.49], [-18.15, -2.1, 19.5], [0.0, 0.0, 20.94], [-19.96, -1.05, 22.38], [-18.15, -2.08, 25.38], [-19.96, -3.14, 26.8], [-19.95, -1.04, 28.25], [-0.0, 4.18, 7.74], [-1.82, 3.13, 9.17], [-1.82, 5.23, 10.61], [-0.0, 4.19, 13.62], [-1.81, 3.14, 15.06], [-1.81, 5.24, 16.49], [-0.0, 4.19, 19.5], [-1.81, 3.14, 20.94], [-1.81, 5.24, 22.38], [-19.96, 1.05, 25.38], [-1.82, 3.14, 26.82], [-1.81, 5.24, 28.25], [-3.55, 2.58, 51.92], [-2.05, 4.56, 52.74], [-0.71, 2.68, 51.29], [-4.8, 0.59, 50.74], [-2.66, 5.36, 50.36], [-0.67, 0.6, 49.53], [-5.25, 2.3, 48.81], [-3.26, 3.89, 48.26], [-1.17, 2.28, 47.4], [-5.8, 0.88, 46.69], [-3.79, 5.4, 45.98], [-1.72, 0.75, 45.15], [-19.73, 2.28, 44.57], [-4.4, 3.75, 43.84], [-2.36, 2.29, 43.13], [-0.38, 3.88, 42.55], [-4.94, 5.43, 41.71], [-2.91, 0.88, 41.0], [-0.9, 5.4, 40.29], [-5.48, 3.9, 39.46], [-3.53, 2.28, 38.88], [-1.5, 3.75, 38.15], [-19.43, -0.85, 37.44], [-4.14, 0.74, 36.86], [-2.02, 5.46, 35.99], [-19.93, -2.25, 35.31], [-4.77, 2.06, 34.49], [-2.62, 3.75, 33.89], [-0.51, 2.31, 33.15], [-5.32, 0.71, 32.13], [-3.06, -0.44, 32.49], [-1.11, 0.63, 31.3], [-16.86, 2.58, 51.92], [-15.36, -1.73, 52.74], [-14.02, 2.68, 51.29], [-18.11, 0.59, 50.74], [-15.97, -0.93, 50.36], [-13.98, 0.6, 49.53], [-18.56, 2.3, 48.81], [-16.57, -2.4, 48.26], [-14.48, 2.28, 47.4], [-19.11, 0.88, 46.69], [-17.1, -0.89, 45.98], [-15.03, 0.75, 45.15], [-13.07, -0.86, 44.57], [-17.7, -2.54, 43.84], [-15.67, 2.29, 43.13], [-13.69, 3.88, 42.55], [-18.25, -0.86, 41.71], [-16.21, 0.88, 41.0], [-14.21, -0.89, 40.29], [-18.79, -2.39, 39.46], [-16.84, 2.28, 38.88], [-14.81, 3.75, 38.15], [-12.77, 2.29, 37.44], [-17.45, 0.74, 36.86], [-15.34, -0.85, 35.98], [-13.27, 0.88, 35.32], [-18.1, 2.06, 34.5], [-15.93, 3.72, 33.89], [-13.81, 2.28, 33.15], [-18.61, 0.7, 32.13], [-16.37, -0.47, 32.49], [-14.38, 0.55, 31.34], [-10.21, -0.56, 51.92], [-8.7, 1.42, 52.74], [-7.37, -0.46, 51.29], [-11.45, 3.74, 50.74], [-9.31, 2.22, 50.36], [-7.32, 3.74, 49.53], [-11.9, -0.84, 48.81], [-9.92, 0.75, 48.26], [-7.83, -0.86, 47.4], [-12.45, 4.02, 46.69], [-10.44, 2.26, 45.98], [-8.37, 3.9, 45.15], [-6.42, 2.28, 44.57], [-11.05, 0.61, 43.84], [-9.01, -0.85, 43.13], [-7.04, 0.74, 42.55], [-11.59, 2.28, 41.71], [-9.56, 4.02, 41.0], [-7.55, 2.26, 40.29], [-12.14, 0.75, 39.46], [-10.18, -0.86, 38.88], [-8.16, 0.61, 38.15], [-6.12, -0.85, 37.44], [-10.8, 3.88, 36.86], [-8.68, 2.31, 35.99], [-6.61, 4.03, 35.31], [-11.43, -1.08, 34.49], [-9.27, 0.6, 33.89], [-7.16, -0.84, 33.16], [-11.96, 3.83, 32.14], [-9.7, 2.69, 32.47], [-7.73, 3.76, 31.32]], "relaxed_positions_A": [[-16.34, 1.04, 7.74], [-18.15, -0.01, 9.17], [-18.15, 2.09, 10.61], [-16.33, 1.05, 13.62], [-18.15, 0.0, 15.06], [-18.15, 2.1, 16.49], [-16.33, 1.05, 19.5], [-18.15, 0.0, 20.94], [-18.15, 2.1, 22.38], [-16.34, 1.06, 25.36], [-18.15, 0.02, 26.81], [-18.14, 2.12, 28.25], [-12.71, 1.04, 7.74], [-14.52, -0.01, 9.17], [-14.52, 2.09, 10.61], [-12.7, 1.05, 13.62], [-14.52, 0.0, 15.06], [-14.52, 2.1, 16.49], [-12.7, 1.05, 19.5], [-14.52, 0.0, 20.94], [-14.52, 2.1, 22.38], [-12.69, 1.06, 25.35], [-14.51, 0.02, 26.77], [-14.51, 2.12, 28.21], [-14.52, -2.1, 7.74], [-16.34, 3.13, 9.17], [-16.34, -1.06, 10.61], [-14.52, -2.1, 13.62], [-16.33, 3.14, 15.06], [-16.33, -1.05, 16.49], [-14.52, -2.1, 19.5], [-16.33, 3.14, 20.94], [-16.33, -1.05, 22.38], [-14.52, -2.07, 25.35], [-16.33, 3.16, 26.8], [-16.32, -1.03, 28.25], [-9.08, 1.04, 7.74], [-10.89, -0.01, 9.17], [-10.89, 2.09, 10.61], [-9.07, 1.05, 13.62], [-10.89, 0.0, 15.06], [-10.89, 2.1, 16.49], [-9.07, 1.05, 19.5], [-10.89, 0.0, 20.94], [-10.89, 2.1, 22.38], [-9.07, 1.06, 25.36], [-10.89, 0.01, 26.8], [-10.89, 2.11, 28.24], [-10.89, 4.18, 7.74], [-12.71, 3.13, 9.17], [-12.71, -1.06, 10.61], [-10.89, 4.19, 13.62], [-12.7, 3.14, 15.06], [-12.7, -1.05, 16.49], [-10.89, 4.19, 19.5], [-12.7, 3.14, 20.94], [-12.7, -1.05, 22.38], [-10.89, 4.2, 25.35], [-12.7, 3.16, 26.79], [-12.71, -1.03, 28.23], [-5.45, 1.04, 7.74], [-7.27, -0.01, 9.17], [-7.26, 2.09, 10.61], [-5.44, 1.05, 13.62], [-7.26, 0.0, 15.06], [-7.26, 2.1, 16.49], [-5.44, 1.05, 19.5], [-7.26, 0.0, 20.94], [-7.26, 2.1, 22.38], [-5.43, 1.05, 25.38], [-7.26, -0.0, 26.8], [-7.27, 2.09, 28.23], [-7.26, 4.18, 7.74], [-9.08, 3.13, 9.17], [-9.08, -1.06, 10.61], [-7.26, 4.19, 13.62], [-9.07, 3.14, 15.06], [-9.07, -1.05, 16.49], [-7.26, 4.19, 19.5], [-9.07, 3.14, 20.94], [-9.07, -1.05, 22.38], [-7.24, 4.19, 25.37], [-9.07, 3.15, 26.79], [-9.08, -1.04, 28.23], [-1.82, 1.04, 7.74], [-3.64, -0.01, 9.17], [-3.63, 2.09, 10.61], [-1.81, 1.05, 13.62], [-3.63, 0.0, 15.06], [-3.63, 2.1, 16.49], [-1.81, 1.05, 19.5], [-3.63, 0.0, 20.94], [-3.63, 2.1, 22.38], [-1.82, 1.05, 25.38], [-3.63, -0.0, 26.83], [-3.62, 2.1, 28.27], [-3.63, 4.18, 7.74], [-5.45, 3.13, 9.17], [-5.45, 5.23, 10.61], [-3.63, 4.19, 13.62], [-5.44, 3.14, 15.06], [-5.44, 5.24, 16.49], [-3.63, 4.19, 19.5], [-5.44, 3.14, 20.94], [-5.44, 5.24, 22.38], [-3.63, 4.19, 25.38], [-5.44, 3.14, 26.82], [-5.45, 5.24, 28.26], [-18.15, -2.1, 7.74], [-0.01, 6.27, 9.17], [-0.0, 2.09, 10.61], [-18.15, -2.1, 13.62], [0.0, 0.0, 15.06], [-19.96, -1.05, 16.49], [-18.15, -2.1, 19.5], [0.0, 0.0, 20.94], [-19.96, -1.05, 22.38], [-18.15, -2.08, 25.37], [-19.96, -3.13, 26.8], [-19.95, -1.03, 28.24], [-0.0, 4.18, 7.74], [-1.82, 3.13, 9.17], [-1.82, 5.23, 10.61], [0.0, 4.19, 13.62], [-1.81, 3.14, 15.06], [-1.81, 5.24, 16.49], [0.0, 4.19, 19.5], [-1.81, 3.14, 20.94], [-1.81, 5.24, 22.38], [-19.96, 1.06, 25.37], [-1.81, 3.14, 26.81], [-1.81, 5.24, 28.25], [-3.53, 2.59, 51.94], [-2.03, 4.57, 52.76], [-0.69, 2.69, 51.31], [-4.78, 0.6, 50.76], [-2.64, 5.37, 50.38], [-0.65, 0.6, 49.55], [-5.23, 2.31, 48.82], [-3.25, 3.9, 48.27], [-1.15, 2.29, 47.41], [-5.78, 0.89, 46.7], [-3.77, 5.41, 45.99], [-1.7, 0.76, 45.17], [-19.71, 2.29, 44.58], [-4.38, 3.76, 43.86], [-2.34, 2.3, 43.14], [-0.36, 3.89, 42.56], [-4.92, 5.43, 41.72], [-2.89, 0.89, 41.01], [-0.88, 5.41, 40.3], [-5.46, 3.9, 39.48], [-3.51, 2.29, 38.89], [-1.48, 3.76, 38.17], [-19.41, -0.84, 37.46], [-4.12, 0.75, 36.87], [-2.02, 5.44, 35.99], [-19.92, -2.26, 35.32], [-4.79, 2.04, 34.51], [-2.63, 3.74, 33.9], [-0.51, 2.31, 33.18], [-5.31, 0.71, 32.15], [-3.05, -0.44, 32.52], [-1.12, 0.64, 31.32], [-16.84, 2.59, 51.94], [-15.34, -1.72, 52.76], [-14.0, 2.69, 51.31], [-18.09, 0.6, 50.76], [-15.95, -0.92, 50.38], [-13.96, 0.6, 49.55], [-18.54, 2.31, 48.82], [-16.55, -2.39, 48.27], [-14.46, 2.29, 47.41], [-19.09, 0.89, 46.7], [-17.08, -0.88, 45.99], [-15.01, 0.76, 45.17], [-13.05, -0.85, 44.58], [-17.69, -2.53, 43.86], [-15.65, 2.3, 43.14], [-13.67, 3.89, 42.56], [-18.23, -0.85, 41.72], [-16.2, 0.89, 41.01], [-14.19, -0.88, 40.3], [-18.77, -2.38, 39.48], [-16.82, 2.29, 38.89], [-14.79, 3.76, 38.17], [-12.75, 2.3, 37.46], [-17.43, 0.75, 36.87], [-15.33, -0.86, 35.98], [-13.27, 0.87, 35.33], [-18.12, 2.04, 34.51], [-15.94, 3.7, 33.9], [-13.81, 2.29, 33.18], [-18.61, 0.69, 32.15], [-16.36, -0.47, 32.52], [-14.4, 0.58, 31.35], [-10.19, -0.55, 51.94], [-8.68, 1.42, 52.76], [-7.35, -0.45, 51.31], [-11.43, 3.74, 50.76], [-9.29, 2.23, 50.38], [-7.3, 3.75, 49.55], [-11.88, -0.83, 48.82], [-9.9, 0.75, 48.27], [-7.81, -0.85, 47.41], [-12.43, 4.03, 46.7], [-10.42, 2.26, 45.99], [-8.36, 3.9, 45.17], [-6.4, 2.29, 44.58], [-11.03, 0.61, 43.86], [-8.99, -0.84, 43.14], [-7.02, 0.75, 42.56], [-11.57, 2.29, 41.72], [-9.54, 4.03, 41.01], [-7.53, 2.26, 40.3], [-12.12, 0.76, 39.48], [-10.16, -0.85, 38.89], [-8.14, 0.61, 38.17], [-6.1, -0.84, 37.46], [-10.78, 3.89, 36.87], [-8.67, 2.29, 35.99], [-6.61, 4.03, 35.32], [-11.45, -1.1, 34.5], [-9.29, 0.59, 33.9], [-7.16, -0.82, 33.2], [-11.95, 3.83, 32.16], [-9.68, 2.69, 32.5], [-7.73, 3.78, 31.33]], "largest_force_eV_per_A": 0.018}, "run_times": ["structure search with the learned potential PET-MAD and D3 (228 atoms): 337 s on 16 vCPUs (Intel Xeon).", "r²SCAN+rVV10 potentials and edges of a bulk crystal in our DFT code, 2 runs (3 to 8 atoms): 5 s each on 16 vCPUs (AMD EPYC).", "HSE06 band edges of a bulk crystal in our DFT code, 2 runs (3 to 8 atoms): 8 to 17 s each on 16 vCPUs (AMD EPYC).", "r²SCAN+rVV10 relaxation of a slab in our DFT code, 2 runs (228 atoms): 563 to 1,190 s each on 60 vCPUs (AMD EPYC, Intel Xeon).", "r²SCAN+rVV10 single point of a slab in our DFT code, 2 runs (228 atoms): 390 to 476 s each on 60 vCPUs (AMD EPYC).", "r²SCAN+rVV10 relaxation of a slab in our DFT code, 3 runs (96 to 132 atoms): 76 to 287 s each on 16 vCPUs (AMD EPYC, Intel Xeon).", "r²SCAN+rVV10 single point of a slab in our DFT code, 3 runs (96 to 132 atoms): 65 to 219 s each on 16 vCPUs (AMD EPYC, Intel Xeon)."]}